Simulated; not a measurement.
{"material": "I4/mcm Fe₂B(101) on Pnma La₂S₃(100)", "family": "metals on semiconductors and insulators", "design": {"substrate": "La2S3", "film": "Fe2B", "fit": 1}, "method": "Our DFT code. r²SCAN+rVV10 with PAW at 480 eV and a dipole correction, on two stoichiometric slabs that meet at one interface, in vacuum. A metal's slab is about 12 Å thick, and another's about 18 to 22 Å, or less in the densest crystals. The learned potential PET-MAD, with D3, thins the strained film, relaxes each slab's far face, and searches the placings of a few stored endings. It moves a magnetic metal, and some other magnets, only as a whole, and those thin as a usual metal does. For up to three pairs of endings, DFT then relaxes up to 6 Å on each side of the interface, with the rest of the film rigid, and the same atoms of each slab alone. The values are those of the pair with the highest work of separation less the cost of its two cuts, which is the potential's less what the bare slabs gain in DFT. Band edges are the unstrained bulk crystals' in HSE06, plus spin–orbit shifts from r²SCAN in VASP where an element is as heavy as Cu (in a magnet, only with Se, Br, Te or I). They are lined up by the atoms' potentials in each slab's middle, and followed to the interface along any field there. Where a metal's carriers enter r²SCAN's own bands, they are read just behind the relaxed atoms. The crystals were relaxed once beforehand in VASP's r²SCAN+rVV10, and PET-MAD ranked their faces.", "check_against_measurements": {"summary": "The barriers were compared with published measurements on 249 pairs, whatever face was measured and with a pair's two barriers related by its measured gap, and were 0.45 eV off for electrons and 0.53 for holes (root mean square), with the largest misses on wide gaps. Their differences between two substrates under one metal beat predicting none, though for electrons only narrowly without the gaps of over 5 eV, but those between two metals on one substrate didn't: they were 0.44 eV off against 0.38, though 70% of those measured at 0.2 eV or more had the right sign. The works were compared with those of 62 pairs, mostly from liquid drops on ceramics or glass and then raised by 28% (the median by which the solid metals' calculated surface energies exceed their liquids' measured surface tensions), and were 0.76 J/m² too high on average, most of all on nitrides, SiC and diamond, and their differences were worse than predicting none (1.04 against 0.54 J/m²). The dipole is unchecked. Where two metals' barriers were calculated to differ by 0.65 eV or more, the measured difference was typically a third of that, so a ranking of metals is the calculation's, and may not hold in real contacts. The 25 electron barriers that were calculated at 0.6 eV or less, with 1.5 eV or more for holes, were 0.5 eV too low on average. About a fifth of the library was added after this comparison: most of its magnets, ordered alloys and semimetals, every crystal of over 24 atoms, and those with Pr, Nd or a noble gas. Eleven electron barriers with those metals, seven of them Cr's, were then 0.77 eV off, or 0.43 without Cr on BN, which was 2.2 eV too low. Three more were stopped unfinished.", "properties": {"electron barrier": {"bar": "missed, with an error in a change of substrate of 0.63 eV, against a bar of 0.40 and 1.31 for predicting no change", "least_change_taken_as_resolved": "0.65 eV"}, "hole barrier": {"bar": "missed, with an error in a change of substrate of 0.80 eV, against a bar of 0.40 and 1.71 for predicting no change", "least_change_taken_as_resolved": "0.8 eV"}}, "failed": {"a barrier's change between two metals on one substrate": "an error of 0.44 eV, against a bar of 0.40 and 0.38 for predicting no change", "work of separation": "an error in a change of 1.04 J/m², against a bar of 0.45 and 0.54 for predicting no change"}}, "known_limit": "Against measurements of liquid metals on crystals with a gap, this method's works of separation did worse than predicting no change. They are those of ideal, clean faces, and can be many times the measured ones, above all on diamond, SiC and nitrides.", "no_result": "The band edges of bulk La₂S₃ couldn't be calculated, so no DFT was run on the interface. The electrons did not reach self-consistency.", "run_times": ["r²SCAN+rVV10 potentials and edges of a bulk crystal in our DFT code (20 atoms): 9 s on 16 vCPUs (AMD EPYC).", "HSE06 band edges of a bulk crystal in our DFT code (20 atoms): 6 s on 60 vCPUs (AMD EPYC).", "a step, with no result: 318 s on 16 vCPUs (AMD EPYC).", "structure search with the learned potential PET-MAD and D3 (144 atoms): 189 s on 16 vCPUs (Intel Xeon)."]}